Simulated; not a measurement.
{"formula": "NaTlGeO4", "space_group": "Pnma", "property": "orbital make-up of the electronic states", "method": {"name": "r²SCAN, with Löwdin's projections of the states", "program": "our DFT code", "known_error": "In our tests on 61 crystals, our DFT code and VASP agreed within 0.05 eV on a centre and 1 point on a share nine times in ten, but another choice of orbitals often changes a share by 10 to 60% of itself, and typically moves a centre by 0.1 eV, or by 0.3 for an early metal's d and 0.7 for a metal's p."}, "notes": ["Our DFT code projects the states on free atoms' orbitals, made orthogonal by Löwdin's method, and our own script averages over energy, so counts and shares are approximate.", "A shell's centre is the mean energy of the middle 80% of its filled states, over all its element's atoms, and its marks are the means around their 10% and 90% points. Its count includes its share of the bonds, so a formally empty shell has one too.", "What a shell has below the lowest energy that is counted, as in the 2s bands of N, O and F, is left out, so its count can be short.", "Energies are from the valence-band top, and states are counted down to −12 eV, or −17 for Tl 6s and Ge 4s. A shell may have gaps between its marks, so its centre is a mean and needn't be a level. Weight in a distant band can pull a mark far out, and the centre too.", "The shares of the highest filled and the lowest empty state are means over any states that are degenerate with them. Those within 0.3 eV can differ, since a flatter band nearby can outweigh that state.", "The rest of the states lies in shells that aren't named, such as most elements' outer s, or in no orbital, as between the atoms. At the lowest empty state it is so large that the named shells are a poor description. Most metals' empty p shells aren't projected on, so their neighbours' counts and shares take in part of that weight.", "These states are calculated without spin–orbit coupling, which would split Tl 6p.", "The remaining notes are on the crystal's structure and ground state.", "The gap in r²SCAN is typically 20 to 30% too narrow, by our tests."], "structure": {"cell": {"a": 11.069, "b": 6.517, "c": 5.276}, "sites": [["Na", "4a", 0, 0, 0], ["Tl", "4c", 0.2207, 0.25, 0.4854], ["Ge", "4c", 0.4017, 0.25, 0.9433], ["O", "4c", 0.0488, 0.25, 0.6834], ["O", "4c", 0.3953, 0.25, 0.2714], ["O", "8d", 0.172, 0.5445, 0.2828]], "relaxed_in": "r²SCAN", "starting_structure": "a guess, made by putting other elements into another crystal's structure, and relaxing or resizing it with learned potentials"}, "values": {"filled_shells": {"Tl 6s": {"electrons_per_atom": 0.8, "centre_eV": -5.1, "lower_mark_eV": -6.6, "upper_mark_eV": -3.0}, "Tl 6p": {"electrons_per_atom": 0.7, "centre_eV": -2.75, "lower_mark_eV": -4.6, "upper_mark_eV": -1.2}, "Ge 4s": {"electrons_per_atom": 0.6, "centre_eV": -6.26, "lower_mark_eV": -7.8, "upper_mark_eV": -4.8}, "Ge 4p": {"electrons_per_atom": 1.0, "centre_eV": -3.29, "lower_mark_eV": -5.3, "upper_mark_eV": -2.0}, "O 2p": {"electrons_per_atom": 5.0, "centre_eV": -1.86, "lower_mark_eV": -5.1, "upper_mark_eV": -0.3}}, "shares_within_0.3_eV_of_the_valence_band_top_percent": {"O 2p": 94, "the rest": 6}, "shares_within_0.3_eV_of_the_conduction_band_bottom_percent": {"Tl 6s": 32, "O 2p": 26, "Ge 4s": 5, "Tl 6p": 1, "the rest": 35}, "shares_of_the_highest_filled_state_percent": {"O 2p": 94, "the rest": 5}, "shares_of_the_lowest_empty_state_percent": {"Tl 6s": 32, "O 2p": 23, "Ge 4s": 5, "the rest": 40}}, "ground_state": {"method": "r²SCAN", "program": "our DFT code", "energy_above_hull_meV_per_atom": 0, "magnetic_order": "none"}, "run_times": {"this_property": ["Our DFT code, r²SCAN single point with density of states (28 atoms, 60 k-points, 495-point k-mesh for the density of states): 41 s on 16 vCPUs (Intel Xeon)."]}}